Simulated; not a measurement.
{"reaction": "Co(tmeda)Cl2 + Cl → Co(CH3N(CH2)CH2CH2N(CH3)CH3)Cl2 + HCl", "what": "Abstraction in the gas: Cl takes H from C.", "abbreviations": {"tmeda": "tetramethylethylenediamine, C6H16N2"}, "about": "One reaction of two uncharged molecules in the gas. The first is a precursor for atomic layer or chemical vapour deposition, a fragment of one or the product of its earlier exchanges, and the other a co-reactant, etchant, by-product or radical that it may meet. Such reactions run where doses overlap, and are only analogues of those on a surface. The reaction was listed by rule, so the same pair may react faster in another way, and its molecules may never have been made. Each is taken as a monomer, though some, such as BH3 and many of Al's, dimerise. Formulas show which atoms are joined, and no multiple bonds.", "method": {"program": "PySCF 2.15.1, in Gaussian basis sets with density fitting. Elements beyond Kr have scalar-relativistic core potentials, and lighter ones no relativity.", "search": "The learned potential OrbMol-v2 searched each molecule's shapes, conformers and spins. It sought the path from random guesses with the bonds half made, and by drawing the free molecules together, and followed each saddle down on both sides. Isomers of one complex are taken to interconvert freely.", "structures": "The lowest few forms of each molecule and the lowest path's saddles were relaxed in ωB97X-D3(BJ), in def2-TZVP with def2-SVP on C and H. So were that path's intermediates, and the reactants' complex and the deepest one where the potential binds them by over 34 kJ/mol, in one whole spin. That functional also gave the harmonic vibrations (by finite differences), the dipoles, the Mayer bond orders and the Hirshfeld charges, whose free atoms are spherical, spin-restricted Hartree–Fock ones.", "energies": "Single points on those structures in def2-TZVPD, with no counterpoise correction. ωB97M-V is the main method, and each molecule has the spin that is lowest in it. Open shells are unrestricted, and so is a singlet saddle, pair's complex or molecule with a partly filled d shell, where ωB97X-D3(BJ) finds that lower. Those states were tested for stability only in that functional, from which the others start. The d⁰ molecules of Cr, Ru and Os were tested too, unless a doubt says otherwise, but are taken as open shells only where all four functionals prefer that by 8 kJ/mol or more, since exact exchange favours it. Other singlet molecules are restricted and untested. r²SCAN has no exact exchange, and usually puts barriers too low. Spin–orbit coupling is left out, but for the levels of free O, OH and halogen atoms, which are from separate first-order PBE0 runs in our DFT code.", "thermal_terms": "Ideal gases at 1 bar, of rigid rotors with unscaled harmonic vibrations, each in one conformer. The entropy of modes under about 100 cm⁻¹ is damped by Grimme's formula. All the methods share these terms."}, "known_errors": ["Against measurements on small molecules, ωB97M-V missed three of our five marks. Its reaction enthalpies are off by 7 kJ/mol on average (8%) in 27 cases with no transition metal, which passed, and by 20 (24%) in 14 with one, which missed. Its 16 rates of abstraction are off threefold on average, which passed. Its 12 other rates are off twentyfold, and their changes between like cases by 106%, which missed. The worst are its only two of transition metals: Ti(NMe2)4 with NH3 is ten million times too slow, for no known reason, and Fe(CO)4 with H2, which changes spin, 20,000 times too fast. Its 20 activation energies are off by 7 kJ/mol (42%), which missed. In that order CCSD(T), which lacks that Ti case, is off by 6%, 16%, elevenfold, eightfold and 21%. Four more cases have no calculated rate. Nearly all the rates are of silanes and germanes, and none is of Mo, W, Ru, Rh or Ir, nor of an exchange between centres, a silylation, an addition to an oxo or a transfer of O.", "In 47 random cases with a rate, most of them small, a separate search from other random starts gave one over ten times higher in 1 (2%), by 300,000 times, and over ten times lower in 2.", "DFT refines only the potential's lowest saddle for a stage, unless that fails. "], "molecules": {"Co(tmeda)Cl2": {"spin": "quartet", "reacting_bonds": ["C–H 1.10 Å, order 0.95"], "charges_e": ["Co +0.26", "C -0.06"], "dipole_D": 8.75, "symmetry_number": 2}, "Cl": {"spin": "doublet", "dipole_D": 0.0, "symmetry_number": 1}, "Co(CH3N(CH2)CH2CH2N(CH3)CH3)Cl2": {"spin": "triplet", "charges_e": ["Co +0.19"], "dipole_D": 9.77, "symmetry_number": 1}, "HCl": {"spin": "singlet", "reacting_bonds": ["Cl–H 1.28 Å, order 0.99"], "charges_e": ["Cl -0.13"], "dipole_D": 1.26, "symmetry_number": 1}}, "reaction_enthalpy_at_298_K_kJ_mol": {"ωB97M-V": -66.4, "PW6B95-D3(BJ)": -79.8, "PBE0-D3(BJ)": -75.1, "r²SCAN-D4": -116.3, "range": "49.9 kJ/mol, 59% of their mean size", "signs": "agree"}, "of_which_zero_point_kJ_mol": -14.3, "reaction_entropy_at_298_K_J_mol_K": 15.3, "ωB97M-V_reaction_free_energy_at_1_bar_kJ_mol": {"100 °C": -72.2, "200 °C": -74.0, "300 °C": -75.9, "400 °C": -77.7}, "paths": [{"whole_spin": "triplet", "tries": 208, "path": "The lowest found, which DFT didn't confirm whole, so it has no rate. A lower one may exist.", "stages": [{"no_saddle_in_DFT": "The potential has one between the reactants' complex and the products' complex. DFT converged one from it, but its descents didn't reach those minima.", "electronic_energy_of_the_potentials_saddle_over_the_free_reactants_kJ_mol": {"ωB97M-V": 47.9, "PW6B95-D3(BJ)": 1.6, "PBE0-D3(BJ)": -1.0, "r²SCAN-D4": -66.8, "range": "114.7 kJ/mol, 391% of their mean size", "signs": "differ"}}], "lowest_complexes_found": [{"what": "the reactants' complex", "enthalpy_over_the_free_reactants_at_298_K_kJ_mol": {"ωB97M-V": -91.2, "PW6B95-D3(BJ)": -112.3, "PBE0-D3(BJ)": -105.7, "r²SCAN-D4": -163.6, "range": "72.4 kJ/mol, 61% of their mean size", "signs": "agree"}, "entropy_at_298_K_J_mol_K": -151.6, "parting": ["C–H 1.09 Å, order 0.94"], "forming": ["Cl–H 2.52 Å, order 0.03"], "other_bonds_between_the_two": ["Co–Cl 2.22 Å, order 0.88"], "charge_on_the_first_reactants_atoms_e": 0.27, "spin_on_them": 1.9}]}], "doubts": ["Some of these results are doubtful; see the notes after them."], "notes_on_the_results": {"doubts": ["Co(CH3N(CH2)CH2CH2N(CH3)CH3)Cl2 mixes spins (⟨S²⟩ is 2.30 in ωB97M-V, for 2), so one determinant describes it poorly, and nothing was projected out."]}, "run_times": ["search over shapes, conformers and spins, with the learned potential OrbMol-v2, 2 runs (26 to 27 atoms): 89 to 238 s each on 16 vCPUs (AMD EPYC).", "ωB97X-D3(BJ) relaxations and vibrations, and single points in four functionals, in PySCF, 2 runs (26 to 27 atoms): 9,839 to 10,588 s each on 16 vCPUs (AMD EPYC).", "ωB97X-D3(BJ) relaxations and vibrations, and single points in four functionals, in PySCF, 2 runs (1 to 2 atoms): 4 to 8 s each on 4 vCPUs (AMD EPYC).", "search over shapes, conformers and spins, with the learned potential OrbMol-v2 (2 atoms): 10 s on 4 vCPUs (AMD EPYC).", "search for a reaction's path, with the learned potential OrbMol-v2, 2 runs (28 atoms): 986 to 1,566 s each on 16 vCPUs (AMD EPYC, Intel Xeon).", "ωB97X-D3(BJ) saddle search and vibrations, and single points in four functionals, in PySCF (28 atoms): 32,227 s on 16 vCPUs (AMD EPYC).", "ωB97X-D3(BJ) relaxation of a complex, its vibrations, and single points in four functionals, in PySCF (28 atoms): 7,041 s on 16 vCPUs (AMD EPYC)."]}